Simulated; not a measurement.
{"series": "Local modes of B_Ga–Mg_Ga(-1) across hosts", "what_changes": "the host", "about": "These values are gathered from the members' own records, and the series may have further members that aren't given here. A pair of members is compared in the methods that have both. The methods disagree on it if two put it in opposite orders, each by more than any stated margin, and it's otherwise too close to tell if one is within that margin. Signs are counted likewise. A percentage is null where the mean size is within the margin. Agreement between methods doesn't show that they're right.", "quantities": [{"quantity": "the harmonic wavenumber of the highest local vibrational mode of the defect's light atoms and their neighbours, in cm⁻¹", "methods_and_checks": ["Plane-wave PAW DFT in VASP, by finite displacements, in cells of 64 to 224 sites. Each method relaxes the defect itself, on one fixed lattice. A mode counts as local only outside the host's phonon bands, so a defect with none may still vibrate faster than one whose mode lies in a gap between them. Another method's value is for the mode that is highest in r²SCAN, though it may not be that method's own highest. It's r²SCAN's value times their ratio, which may be from a smaller cell or fewer k-points. A small v is a vacancy. For modes of heavier atoms, r²SCAN passed a check against 45 measured lines in semiconductors, with none in an oxide. It found no mode for one. Its harmonic values of the rest were 2.0% off on average and 9% at worst, and its changes between defects in one host were 8% off, with the right sign in 269 of the 270 that were over 3%. HSE06 was about 2% off, and PBEsol and RPBE 3 to 4% too low."], "members": [{"member": "wurtzite GaN", "note": "In r²SCAN it lies 8% above the host's phonon bands. The light atom with the largest share is B (50%), which is nearest to N at 1.59 Å and N at 1.67 Å.", "r²SCAN": 804.0, "HSE06": 821.0, "PBEsol": 799.0, "RPBE": 808.0}, {"member": "zinc-blende GaAs", "note": "In r²SCAN it lies 85% above the host's phonon bands. The light atom with the largest share is B (94%), which is nearest to As at 2.14 Å and As at 2.15 Å.", "r²SCAN": 528.0, "HSE06": 552.0, "PBEsol": 535.0, "RPBE": 549.0}], "agreement": {"margin": 10.0, "all methods": {"on_each_member's_sign": {"agree": 2, "disagree": 0}, "on_each_pair's_order": {"agree": 1, "disagree": 0}}, "HSE06 against r²SCAN": {"on_each_member's_sign": {"agree": 2, "disagree": 0}, "on_each_pair's_order": {"agree": 1, "disagree": 0}, "mean_difference": 20.5, "mean_absolute_difference_as_percent_of_the_mean_size": 3.1, "mean_absolute_difference_in_changes_between_members_as_percent_of_their_mean_size": 2.5}, "PBEsol against r²SCAN": {"on_each_member's_sign": {"agree": 2, "disagree": 0}, "on_each_pair's_order": {"agree": 1, "disagree": 0}, "mean_difference": 1.0, "mean_absolute_difference_as_percent_of_the_mean_size": 0.9, "mean_absolute_difference_in_changes_between_members_as_percent_of_their_mean_size": 4.3}, "RPBE against r²SCAN": {"on_each_member's_sign": {"agree": 2, "disagree": 0}, "on_each_pair's_order": {"agree": 1, "disagree": 0}, "mean_difference": 12.5, "mean_absolute_difference_as_percent_of_the_mean_size": 1.9, "mean_absolute_difference_in_changes_between_members_as_percent_of_their_mean_size": 6.2}}}]}